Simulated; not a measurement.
{"formula": "Au(AsF6)F", "space_group": "Imma", "property": "a calculation that gave no result", "of": {"calculation": "magnetocrystalline anisotropy", "settings": {"functional": "r2SCAN", "self-consistent": false}}, "method": {"name": "magnetocrystalline anisotropy, for the crystal as relaxed in r²SCAN", "program": "dft"}, "notes": ["The remaining notes are on the crystal's structure and ground state.", "With spin–orbit coupling a gap in r²SCAN is usually too narrow, so it needn't be nearer the real one than the gap without.", "r²SCAN can choose the wrong magnetic order, or give one to a crystal that really has none."], "caution": "The crystal's structure or ground state is in some doubt; see the notes after the results.", "structure": {"cell": {"a": 7.406, "b": 11.094, "c": 6.972}, "sites": [["Au", "4c", 0.25, 0.25, 0.25], ["As", "4a", 0, 0, 0], ["F", "4e", 0, 0.25, 0.3691], ["F", "8h", 0, 0.0105, 0.2457], ["F", "16j", 0.1672, 0.1121, 0.9884]], "relaxed_in": "r²SCAN", "starting_structure": "a guess, made by putting other elements into another crystal's structure, and relaxing or resizing it with learned potentials"}, "ground_state": {"method": "r²SCAN", "program": "dft", "energy_above_hull_meV_per_atom": 16, "magnetic_order": "antiferromagnetic"}, "notes_on_the_results": {"notes": ["The anisotropy is not settled, since the spins' response to spin–orbit coupling could not be solved in second variation. Self-consistent runs, which don't need that response, weren't made.", "The remaining notes are on the crystal's structure and ground state.", "Another structure of this formula, one built by analogy with a form of HgAsF₇, in space group P2_1/c, lies 13 meV per atom below the crystal.", "Without a U, the gap in r²SCAN of a compound with moments on an open d shell can be several times too narrow."]}, "run_times": {"this_calculation": ["r²SCAN single point with force-theorem magnetic anisotropy, stopped by an error (18 atoms, 32 k-points, spin-polarised): 29 s on 16 vCPUs (AMD EPYC).", "r²SCAN single point (18 atoms, 32 k-points, spin-polarised): 42 s on 4 vCPUs (AMD EPYC).", "pymatgen, Ewald sums of magnetic dipoles: 1 s on 4 vCPUs (AMD EPYC).", "Together these used 11 vCPU-minutes."]}}